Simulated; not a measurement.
{"property": "local vibrational modes of a defect", "host": "wurtzite AlN", "formula": "AlN", "defect": "Hf on a site of Al paired with an interstitial H", "symbol": "Hf_Al–H_i", "charge": "-1", "space_group_of_the_host": "P6_3mc", "series": ["Local modes of an interstitial H paired with another defect, in wurtzite AlN", "Local modes of Hf_Al–H_i in wurtzite AlN, by charge", "Local modes of Hf_Al–H_i(-1) across hosts"], "method": "Every value is calculated by DFT, and not measured, in the plane-wave PAW program VASP 6.6.1, and is in the meta-GGA r²SCAN unless it's under another method's name. The cell has 72 sites, on the lattice of r²SCAN in our DFT code, with one mean-value k-point, a cutoff of 500 eV and the PAW files Al, H_GW, Hf_sv_GW and N_GW_new. Its charge has a uniform background, and its forces no correction for that. Each run began with a rough one in PBEsol, from neutral atoms, whose mismatch in charge can set off a BRMIX warning there. The form and spin that it starts from were the lowest at this charge in HSE06, in a search of many sites, shapes and spins in our DFT code, on an earlier build, in which this charge is stable for some Fermi levels. That leaves out states whose carrier spreads into the host's bands. Such a search misses a lower form in about 4% of cases. r²SCAN relaxed that start, and moved the light atom (H#1) by ±0.02 Å along three axes. The other force constants began as the perfect supercell's in r²SCAN, with guessed springs for new bonds. Those that a local mode needs were then calculated, by further moves along it, until at least 95% of it lay along calculated moves. That analysis is by our own code. To compare methods, the screened hybrid HSE06 and the GGAs PBEsol and RPBE were each set to relax the defect in that cell, and to move it there along the highest of those modes, up to three (only the highest of a degenerate set), allowing for a small change in their shape. All keep that one lattice. Each method's own would change its values. There is no dispersion term, spin–orbit coupling, temperature or zero-point expansion of the lattice.", "lab_check": "For modes of H, r²SCAN passed a check against 43 measured lines, mostly stretches, in Si, Ge, III–V and II–VI compounds and oxides. Taking the anharmonic fundamental where one is given, it was 3.3% off on average and 12% at worst, and its changes between defects in one host were 15% off, with the right sign in all 61 that were over 3%. Ten of those stretches have only a harmonic value, which was 5% too high on average. With the same anharmonic shifts, HSE06 was about 4% off (mostly too high), PBEsol 6% (mostly too low) and RPBE 3%. Over both H and heavier atoms, 45 isotope shifts were 4.6% off. Most of the measured lines were read in abstracts, reviews and tables, and no mode in a gap of the host's bands was among them.", "known_error": "In 95 defects in oxides, nitrides and other crystals with wide gaps, a cell of about twice this size changed local modes by 0.5% on average and 2.6% at most, but for one that relaxed otherwise. A 2×2×2 k-mesh changed those of about 120 defects by 0.2% on average and 3% at most. Harder PAW files at 950 eV changed 115 defects' modes by 0.5% on average and 7% at most. Moving every atom changed three defects' by at most 0.2%. A mode near a band's edge can count as local in one cell and not in another, and one can be missed if it's weakly localised, above all in a gap, or if it lies mostly on a displaced neighbour. Under 1,000 cm⁻¹ HSE06's values, which come from its forces, are now and then rough. ", "definitions": "A local mode here lies outside the perfect crystal's phonon bands (over 1% above their top, or in a gap and 2.5% clear of them), and has at least 30% of its kinetic energy on the light atoms and their neighbours. The defect's other atoms may have modes of their own, which are given apart, and only where they were calculated and lie over 2% above the bands. The point group is that of the atoms within about 3 Å of the defect, to 0.05 Å. Modes that it makes degenerate are given as one, at their mean, since the cell's shape and its k-points can split them, and can lower the point group too. Wavenumbers are harmonic unless they're called anharmonic, and are for each element's commonest isotope. Whether a mode shows in infrared absorption or Raman scattering isn't calculated. A light atom's force constants and own wavenumbers are with every other atom held, along its three principal axes, and aren't lines of a spectrum. Its quartiles are those of the wavenumbers among which its kinetic energy along that axis is shared once all atoms move. Inside the host's bands these are rough, since they rest mostly on the perfect crystal's force constants, and are no sharp lines. A small v is a vacancy.", "structure_in_r²SCAN": {"shape": "One H lies between the sites, with 2 Al at 1.79 to 1.80 Å and 1 Hf at 1.87 Å. One Hf lies on a 4-fold site of Al, with 1 H at 1.87 Å and 4 N at 2.03 to 2.15 Å. Those two atoms are 1.87 Å apart.", "point_group": "C1", "atoms_Å": {"H#1": "0.000 0.000 0.000", "Al#2": "1.500 -0.809 -0.560", "Al#3": "-0.022 1.709 -0.566", "Hf#4": "-1.469 -0.977 -0.615"}, "largest_force_left_eV/Å": 0.006}, "electrons_in_r²SCAN": {"net_spin_μB": 1, "moments_in_the_atoms'_spheres_μB": {"Hf#4": 0.3}, "least_gap_within_one_spin_at_the_k_point_eV": 1.24, "energies_of_other_net_spins_above_it_unrelaxed_eV": {"3 μB": 4.3}}, "top_of_the_host's_phonon_bands_in_r²SCAN": "898 cm⁻¹, from the force constants of a perfect cell of 160 sites. Those lack the long-range field of the longest longitudinal optical waves, which may lie higher, or in a gap. Without that field a gap among the optical bands can also close, and a mode in it then isn't listed.", "local_modes": [{"r²SCAN_wavenumber_cm⁻¹": 1847, "degeneracy": 1, "lies": "106% above the host's phonon bands", "motion": "It mainly stretches Hf#4–H#1.", "shares_of_its_kinetic_energy": {"H#1": 0.99}, "moves_for_a_longest_of_1": {"H#1": "0.81 0.56 0.18"}, "changes_of_bonds_with_those_moves": {"H#1–Al#2": -0.37, "H#1–Al#3": -0.47, "H#1–Hf#4": 0.99}, "direction_of_H#1's_move": "80° from the c axis", "isotopes_in_r²SCAN": [{"change": "D in place of H at H#1", "wavenumber_cm⁻¹": 1317, "shift_cm⁻¹": -530.1, "ratio_of_H's_to_D's": 1.403}], "by_method_cm⁻¹": {"r²SCAN": 1847, "HSE06": 1840, "PBEsol": 1783, "RPBE": 1794}, "methods'_range_as_%_of_their_mean": 3.5}, {"r²SCAN_wavenumber_cm⁻¹": 1503, "degeneracy": 1, "lies": "67% above the host's phonon bands", "shares_of_its_kinetic_energy": {"H#1": 0.97}, "moves_for_a_longest_of_1": {"H#1": "-0.57 0.82 0.02"}, "changes_of_bonds_with_those_moves": {"H#1–Al#2": 0.86, "H#1–Al#3": -0.78}, "direction_of_H#1's_move": "89° from the c axis", "isotopes_in_r²SCAN": [{"change": "D in place of H at H#1", "wavenumber_cm⁻¹": 1085, "shift_cm⁻¹": -417.4, "ratio_of_H's_to_D's": 1.385}], "by_method_cm⁻¹": {"r²SCAN": 1503, "HSE06": 1492, "PBEsol": 1459, "RPBE": 1467}, "methods'_range_as_%_of_their_mean": 2.9}, {"r²SCAN_wavenumber_cm⁻¹": 1284, "degeneracy": 1, "lies": "43% above the host's phonon bands", "shares_of_its_kinetic_energy": {"H#1": 0.94}, "moves_for_a_longest_of_1": {"H#1": "-0.13 -0.12 0.98"}, "changes_of_bonds_with_those_moves": {"H#1–Al#2": 0.37, "H#1–Al#3": 0.43, "H#1–Hf#4": 0.16}, "direction_of_H#1's_move": "10° from the c axis", "isotopes_in_r²SCAN": [{"change": "D in place of H at H#1", "wavenumber_cm⁻¹": 945, "shift_cm⁻¹": -338.9, "ratio_of_H's_to_D's": 1.359}], "by_method_cm⁻¹": {"r²SCAN": 1284, "HSE06": 1275, "PBEsol": 1234, "RPBE": 1256}, "methods'_range_as_%_of_their_mean": 3.9}], "light_atoms_in_r²SCAN": [{"atom": "H#1", "neighbours_Å": {"Al#2": 1.794, "Al#3": 1.801, "Hf#4": 1.869}, "principal_axes": [{"axis": "-0.81 -0.56 -0.18", "force_constant_eV/Å²": 12.5, "own_wavenumber_cm⁻¹": 1836, "quartiles_cm⁻¹": [1850, 1850, 1850]}, {"axis": "-0.57 0.82 0.02", "force_constant_eV/Å²": 8.13, "own_wavenumber_cm⁻¹": 1481, "quartiles_cm⁻¹": [1500, 1500, 1500]}, {"axis": "-0.14 -0.12 0.98", "force_constant_eV/Å²": 5.86, "own_wavenumber_cm⁻¹": 1257, "quartiles_cm⁻¹": [1280, 1280, 1280]}], "harmonic_zero_point_energy_saved_by_D_meV": 82}], "bonds_by_method_Å": {"mean from H#1 to Al#2 and Al#3": {"r²SCAN": 1.797, "HSE06": 1.808, "PBEsol": 1.811, "RPBE": 1.807}}, "host_crystal": {"primitive_cell_Å": ["3.1071 0.0000 0.0000", "-1.5536 2.6908 0.0000", "0.0000 0.0000 4.9789"], "supercell_matrices": {"72 sites": [[-3, -1, -1], [3, 1, -1], [0, -3, 1]]}}, "run_times": ["r²SCAN relaxation, force constants and local modes, in VASP, in the small cell (73 atoms): 3,842 s on 16 vCPUs (AMD EPYC).", "HSE06 relaxation and displacements, in VASP, in the small cell (73 atoms): 1,664 s on 32 vCPUs (AMD EPYC).", "PBEsol relaxation and displacements, in VASP, in the small cell (73 atoms): 329 s on 16 vCPUs (AMD EPYC).", "RPBE relaxation and displacements, in VASP, in the small cell (73 atoms): 342 s on 16 vCPUs (AMD EPYC).", "r²SCAN single point at another spin, in VASP, in the small cell (73 atoms): 137 s on 16 vCPUs (AMD EPYC)."]}